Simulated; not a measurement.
{"formula": "Pt4B", "space_group": "R-3m", "property": "plasma frequency and Fermi velocity", "method": {"name": "r²SCAN", "program": "The DFT code and BoltzTraP2 26.3.1", "known_error": "In our tests on 28 metals, its plasma frequencies missed the measured ones by 13% in the median and were mostly too high, most of all in the magnets Fe and FeSn, at 1.7 and 2.6 times the measured."}, "notes": ["BoltzTraP2 interpolated the bands from 3894 irreducible k-points. The sums over the Fermi surface are at 300 K, without spin–orbit coupling. The plasma frequency is Drude's, unscreened. All electrons are taken to have one mean free path λ, which isn't calculated. Correlations that make electrons heavier are left out."], "structure": {"cell": {"a": 5.558, "c": 15.843}, "sites": [["Pt", "6c", 0, 0, 0.0873], ["Pt", "18h", 0.1663, 0.8337, 0.2427], ["B", "6c", 0, 0, 0.3344]], "relaxed_in": "r²SCAN", "starting_structure": "a guess, made by putting other elements into another crystal's structure, and relaxing or resizing it with learned potentials"}, "values": {"plasma_frequency_eV": 5.34, "rms_fermi_velocity_1e5_m_per_s": 5.2, "resistivity_times_mean_free_path_1e-16_ohm_m2": 10.0, "lowest_plasma_frequency_eV": 4.37, "highest_plasma_frequency_eV": 5.77, "resistivity_times_mean_free_path_along_best_axis_1e-16_ohm_m2": 8.61, "resistivity_times_mean_free_path_along_worst_axis_1e-16_ohm_m2": 15.0}, "ground_state": {"method": "r²SCAN", "program": "dft", "energy_above_hull_meV_per_atom": 25, "magnetic_order": "none"}, "notes_on_the_results": {"notes": ["The plasma frequency is 5.77 eV in the ab plane and 4.37 along c, with a root mean square of 5.34.", "The resistivity times λ is 8.61 × 10⁻¹⁶ Ω m² in the ab plane and 15.0 along c, with a harmonic mean of 10.0.", "The remaining notes are on the crystal's structure and ground state.", "Another structure of this formula, one from our own calculations in space group Pmma, lies 8 meV per atom below the crystal."]}, "run_times": {"this_property": ["r²SCAN single point with band energies (10 atoms, 7×7×7 k-mesh, bands at 72 k-points): 19 s on 4 vCPUs (AMD EPYC).", "r²SCAN single point with band energies, 11 runs (10 atoms, 7×7×7 k-mesh): from 9 s (bands at 189 k-points) to 22 s (bands at 1,144 k-points) on 16 vCPUs (AMD EPYC), summing to 2.9 min.", "BoltzTraP2, band interpolation and Boltzmann transport, 4 runs (10 atoms, 9 bands): from 11 s (72 irreducible k-points) to 21 s (1,144 irreducible k-points) on 4 vCPUs (AMD EPYC), summing to 55 s.", "BoltzTraP2, band interpolation and Boltzmann transport (10 atoms, 9 bands, 3,894 irreducible k-points): 68 s on 32 vCPUs (AMD EPYC).", "Together these used 87 vCPU-minutes."]}}